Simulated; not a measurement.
{"reaction": "Pt(CH2CHCH2)2 + CH3OH → PtH(CH2CHCH2)2(CH3O)", "what": "Oxidative addition in the gas: the metal inserts into the O–H bond of CH3OH.", "abbreviations": {"CH2CHCH2": "allyl"}, "about": "One reaction of two uncharged molecules in the gas. The first is a precursor for atomic layer or chemical vapour deposition, a fragment of one or the product of its earlier exchanges, and the other a co-reactant, etchant, by-product or radical that it may meet. Such reactions run where doses overlap, and are only analogues of those on a surface. The reaction was listed by rule, so the same pair may react faster in another way, and its molecules may never have been made. Each is taken as a monomer, though some, such as BH3 and many of Al's, dimerise. Formulas show which atoms are joined, and no multiple bonds.", "method": {"program": "PySCF 2.15.1, in Gaussian basis sets with density fitting. Elements beyond Kr have scalar-relativistic core potentials, and lighter ones no relativity.", "search": "The learned potential OrbMol-v2 searched each molecule's shapes, conformers and spins. It sought the path from random guesses with the bonds half made, and by drawing the free molecules together, and followed each saddle down on both sides. Isomers of one complex are taken to interconvert freely.", "structures": "The lowest few forms of each molecule and the lowest path's saddles were relaxed in ωB97X-D3(BJ), in def2-TZVP with def2-SVP on C and H. So were that path's intermediates, and the reactants' complex and the deepest one where the potential binds them by over 34 kJ/mol, in one whole spin. That functional also gave the harmonic vibrations (by finite differences), the dipoles, the Mayer bond orders and the Hirshfeld charges, whose free atoms are spherical, spin-restricted Hartree–Fock ones.", "energies": "Single points on those structures in def2-TZVPD, with no counterpoise correction. ωB97M-V is the main method, and each molecule has the spin that is lowest in it. Open shells are unrestricted, and so is a singlet saddle, pair's complex or molecule with a partly filled d shell, where ωB97X-D3(BJ) finds that lower. Those states were tested for stability only in that functional, from which the others start. The d⁰ molecules of Cr, Ru and Os were tested too, unless a doubt says otherwise, but are taken as open shells only where all four functionals prefer that by 8 kJ/mol or more, since exact exchange favours it. Other singlet molecules are restricted and untested. r²SCAN has no exact exchange, and usually puts barriers too low. Spin–orbit coupling is left out, but for the levels of free O, OH and halogen atoms, which are from separate first-order PBE0 runs in our DFT code.", "thermal_terms": "Ideal gases at 1 bar, of rigid rotors with unscaled harmonic vibrations, each in one conformer. The entropy of modes under about 100 cm⁻¹ is damped by Grimme's formula. All the methods share these terms.", "rates": "Transition-state theory from the free reactants over each saddle, with Eckart's tunnelling. That is in series with their meeting, as hard spheres 5 Å across, and with the products' parting, by detailed balance with such a meeting (or for a single product, with its falling apart at kT/h). They're forward rates, in the limit of high pressure, with any complex in a steady state. An error of 10 kJ/mol changes one eightfold at 300 °C. The shared entropies' error can be tenfold too, and isn't in the spread."}, "known_errors": ["Against measurements on small molecules, ωB97M-V missed three of our five marks. Its reaction enthalpies are off by 7 kJ/mol on average (8%) in 27 cases with no transition metal, which passed, and by 20 (24%) in 14 with one, which missed. Its 16 rates of abstraction are off threefold on average, which passed. Its 12 other rates are off twentyfold, and their changes between like cases by 106%, which missed. The worst are its only two of transition metals: Ti(NMe2)4 with NH3 is ten million times too slow, for no known reason, and Fe(CO)4 with H2, which changes spin, 20,000 times too fast. Its 20 activation energies are off by 7 kJ/mol (42%), which missed. In that order CCSD(T), which lacks that Ti case, is off by 6%, 16%, elevenfold, eightfold and 21%. Four more cases have no calculated rate. Nearly all the rates are of silanes and germanes, and none is of Mo, W, Ru, Rh or Ir, nor of an exchange between centres, a silylation, an addition to an oxo or a transfer of O.", "In 47 random cases with a rate, most of them small, a separate search from other random starts gave one over ten times higher in 1 (2%), by 300,000 times, and over ten times lower in 2.", "DFT refines only the potential's lowest saddle for a stage, unless that fails. "], "molecules": {"Pt(CH2CHCH2)2": {"spin": "singlet", "charges_e": ["Pt +0.27"], "dipole_D": 0.32, "symmetry_number": 2}, "CH3OH": {"spin": "singlet", "reacting_bonds": ["O–H 0.96 Å, order 0.98"], "charges_e": ["O -0.26"], "dipole_D": 1.78, "symmetry_number": 1}, "PtH(CH2CHCH2)2(CH3O)": {"spin": "singlet", "reacting_bonds": ["Pt–O 2.04 Å, order 0.62", "Pt–H 1.57 Å, order 0.85"], "charges_e": ["Pt +0.50"], "dipole_D": 3.71, "symmetry_number": 1}}, "the_parted_bond_in_the_product": "O–H 2.62 Å, order 0.00", "reaction_enthalpy_at_298_K_kJ_mol": {"ωB97M-V": 116.8, "PW6B95-D3(BJ)": 121.4, "PBE0-D3(BJ)": 114.3, "r²SCAN-D4": 87.9, "range": "33.5 kJ/mol, 30% of their mean size", "signs": "agree"}, "of_which_zero_point_kJ_mol": 1.8, "reaction_entropy_at_298_K_J_mol_K": -163.0, "ωB97M-V_reaction_free_energy_at_1_bar_kJ_mol": {"100 °C": 178.0, "200 °C": 194.7, "300 °C": 211.2, "400 °C": 227.7}, "paths": [{"whole_spin": "singlet", "tries": 200, "path": "The lowest found. A lower one may exist.", "stages": [{"saddle_between": "the reactants' complex and the product, by descents on the potential, whose saddle is like this one", "imaginary_mode_cm-1": "1097i", "enthalpy_over_the_free_reactants_at_298_K_kJ_mol": {"ωB97M-V": 193.6, "PBE0-D3(BJ)": 186.1, "r²SCAN-D4": 157.3, "range": "36.3 kJ/mol, 20% of their mean size", "signs": "agree"}, "of_which_zero_point_kJ_mol": -9.9, "entropy_at_298_K_J_mol_K": -144.0, "parting": ["O–H 1.54 Å, order 0.25"], "forming": ["Pt–O 2.07 Å, order 0.53", "Pt–H 1.57 Å, order 0.72"], "charge_on_the_first_reactants_atoms_e": 0.17, "structure_Å": "Pt 0.00 0.00 0.00; C -1.62 -1.11 0.64; H -2.38 -1.31 -0.12; H -1.26 -2.05 1.09; C -2.06 -0.11 1.66; H -2.92 0.53 1.40; C -1.42 0.13 2.82; H -0.56 -0.47 3.12; H -1.76 0.91 3.51; C -0.95 1.47 -1.15; H -1.34 2.23 -0.46; H -1.64 1.19 -1.95; C 0.47 1.52 -1.46; H 0.82 1.13 -2.42; C 1.39 1.74 -0.43; H 2.46 1.60 -0.62; H 1.13 2.38 0.42; C 2.53 -1.18 1.04; H 3.02 -2.06 1.49; H 2.69 -0.31 1.71; H 3.02 -0.97 0.08; O 1.15 -1.47 0.90; H 0.62 -1.33 -0.54"}]}], "rates": {"°C": [100, 200, 300, 400], "log10_rate_constant_cm3_per_molecule_and_s": {"ωB97M-V": [-40.8, -35.1, -31.3, -28.6], "PBE0-D3(BJ)": [-39.7, -34.2, -30.6, -28.0], "r²SCAN-D4": [-35.7, -31.1, -28.0, -25.8], "range": [5.1, 4.0, 3.3, 2.8]}, "ωB97M-V_log10_chance_per_collision": [-31.4, -25.7, -22.0, -19.4], "ωB97M-V_limited_at_300_°C_by": "a saddle", "ωB97M-V_tunnelling_factor_at_the_highest_saddle": [2.4, 1.7, 1.4, 1.3]}, "doubts": ["A single product has to lose its energy in collisions, so at a reactor's low pressure the rate can be far lower, or the product may fall apart in another way.", "Some of these results are doubtful; see the notes after them."], "notes_on_the_results": {"doubts": ["In ωB97X-D3(BJ) PtH(CH2CHCH2)2(CH3O) has a singlet form at least 121 kJ/mol lower, in which a new C–H bond has formed and a ligand has left the Pt, so it may not last.", "The singlet saddle didn't converge in PW6B95-D3(BJ)."]}, "run_times": ["search over shapes, conformers and spins, with the learned potential OrbMol-v2, 3 runs (6 to 23 atoms): 12 to 204 s each on 4 vCPUs (AMD EPYC).", "ωB97X-D3(BJ) relaxations and vibrations, and single points in four functionals, in PySCF, 2 runs (17 to 23 atoms): 759 to 3,018 s each on 8 vCPUs (AMD EPYC).", "ωB97X-D3(BJ) relaxations and vibrations, and single points in four functionals, in PySCF (6 atoms): 31 s on 4 vCPUs (AMD EPYC).", "search for a reaction's path, with the learned potential OrbMol-v2, 2 runs (23 atoms): 737 to 1,019 s each on 16 vCPUs (AMD EPYC).", "ωB97X-D3(BJ) saddle search and vibrations, and single points in four functionals, in PySCF (23 atoms): 4,991 s on 8 vCPUs (AMD EPYC).", "search for forms with the ligands in other places, with the learned potential OrbMol-v2 (23 atoms): 79 s on 4 vCPUs (Intel Xeon).", "ωB97X-D3(BJ) relaxations and vibrations, and single points in four functionals, in PySCF (23 atoms): 1,244 s on 16 vCPUs (AMD EPYC)."]}